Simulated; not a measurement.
{"what": "One O atom of 5 eV hits a rearranged form of amorphous SiO₂ with F, along the normal, as an ion from a plasma would", "aimed_at": "point 1 of an evenly scattered sequence", "series": "Other records change one of the energy, the projectile, the angle, the aim and the surface.", "method": "Born–Oppenheimer dynamics on r²SCAN forces from plane-wave PAW DFT in VASP, at a cutoff of 400 eV, with the PAW files O_GW_new, Si_GW, H_GW and F_GW_new, the Γ point, Gaussian smearing of 0.08 eV and no dipole correction. Our script moved the atoms by velocity Verlet, with a varying time step. The slab was relaxed in r²SCAN, to forces of 0.12 eV/Å, and starts at rest, with no thermal or zero-point motion. The O arrives as a neutral atom with 5 eV far from the surface, and stands for an ion that has been neutralised on its way in. It starts spin-polarised, and the total spin is free to change. A lower spin is tried as it nears an atom, and is taken once it's the lower state, with the difference going into the projectile's motion. The atoms at the slab's back are on weak springs, with friction and a mass of at least 16 daltons, so that they take up the shock as a deep solid would. Atoms over 6.8 Å to the side of the first contact have a weaker friction, which takes up what would have spread sideways, unless the projectile has touched them or they're off their sites. Spin-polarised states are tried as atoms come loose. They're also tried every 70 steps while a bond is broken. If a trial's state is lower, and the atom or group that gains the moment is loose, that gets the difference back as motion, having been pulled back by too high a state. Otherwise the difference is lost. Whatever comes clear of the slab is taken out of the cell, and its energy is corrected for the rest of its way by calculating it and the slab apart. The run ends 60 fs after the last atom had 1 eV or was on its way out, or at a limit of time or steps. It goes on for up to 510 fs after the hardest collision while a halogen, or a projectile heavier than He, is driven in and most of the energy is potential, since it may then rebound. If a bond has changed, an atom other than H is over 2 Å from its place, or the slab has gained or lost an atom, it's then relaxed with its back held, which is a sudden quench.", "surface": "The slab was cut from a glass that the learned potential PET-MAD-S 1.6 quenched from the melt, and that r²SCAN+rVV10 relaxed to zero stress. Its lower part is held, and the cut bonds there are capped with H or OH. That potential chose which silanols to condense, and annealed the top, and r²SCAN+rVV10 then chose among several forms. F took the place of every silanol's OH, and one Si bears two. This is one patch of 1.5 nm² of one glass, whose sites differ from each other and from other patches'. It has strained small rings, and hollows about 5 Å deep. Its highest filled level lies at its back. All that, and any count in its name, describes the surface as it was first made. A further search with nothing added, on learned potentials and then in DFT, found a rearranged form, which is the start here. Its energy against the first, in eV a cell, is -1.61 in r²SCAN+rVV10, -1.81 in RPBE and -1.60 in rev-vdW-DF2. Back bonds broken: 3 Si–O. New ones: 3 Si–O. A real surface needn't have this form. For this impact it was repeated sideways, to 2 times the area. The cell is Si₅₈O₁₀₈F₁₂H₁₂, over 290 Å², and 10.7 Å thick. Here only 38 atoms count as its back, and the rest are free.", "known_errors": "This is one trajectory, and no yield or mean. The first collision changes smoothly with the aim and the energy, but what leaves and what damage stays can change wholly with a shift of a few tenths of an Å, as a real surface's vibrations would bring. The surface is undamaged, where one under a plasma is soon disordered. The electrons stay in their ground state, so an ion's neutralisation energy and any heating of the electrons are left out. Along the part of its path that lies no more than 1 Å outside the slab, Lindhard and Scharff's formula puts the projectile's loss to them at 0.5 eV (10% of its energy), which is only a rough guide for so slow an atom, and ignores the slab's gap, which should lessen it. A real atom needs spin–orbit coupling to change its total spin, and so may well keep it through a collision in which this one loses it. The usual cells' sizes and frictions were tested with the learned potential NEP89 and a ZBL repulsion, on 780 impacts of Ar at 25 to 75 eV on 13 surfaces, against cells of about 800 to 1,500 atoms, which for the amorphous ones were wider but no deeper. The projectile's fate was the same in 97%, and the energy that it kept differed by a mean 0.4% of the impact's. Where either cell lost an atom off its top, both lost as many in about 70%. The counts of broken bonds differed by 28% of their mean. This sort of impact hasn't been checked against measurements.", "doubts": ["Some of these results are doubtful; see the notes after them."], "depths": "Depths count down from the host's top, which is the highest atom of its own elements in the slab at rest, outside any loose molecule, and are negative above that. Bonds are judged by distance.", "first_atoms_near_the_line_of_flight_in_r²SCAN": [{"atom": "F", "depth_Å": 1.39, "off_the_line_by_Å": 0.56, "bonded_to": "1 Si", "its_shortest_bond_Å": 1.57, "Bader_charge_e": -0.83}, {"atom": "Si", "depth_Å": 2.26, "off_the_line_by_Å": 0.92, "bonded_to": "3 O and 1 F", "its_shortest_bond_Å": 1.57, "Bader_charge_e": 3.24}, {"atom": "O", "depth_Å": 3.13, "off_the_line_by_Å": 1.32, "bonded_to": "2 Si", "its_shortest_bond_Å": 1.61, "Bader_charge_e": -1.6}, {"atom": "O", "depth_Å": 3.16, "off_the_line_by_Å": 1.89, "bonded_to": "2 Si", "its_shortest_bond_Å": 1.62, "Bader_charge_e": -1.62}], "outcome_in_r²SCAN": "The O stays, and once relaxed lies 0.9 Å beneath the host's top, bonded to 1 Si and 1 F (1.44 to 1.66 Å). Nothing leaves within 283 fs. Once relaxed, atoms of the slab that have moved by over 1 Å: none. The furthest move is 0.82 Å. Bonds between its remaining atoms that are broken: 1 Si–F. New ones: none.", "the_trajectory_in_r²SCAN": {"fs": 283, "steps": 113, "the_projectile's_greatest_depth_Å": 1.5, "its_closest_approaches_Å": {"F": 1.24, "O": 2.11, "Si": 1.48}, "greatest_kinetic_energy_of_one_of_the_slab's_atoms_eV": {"O": {"in_the_trajectory": 0.32, "from_a_head-on_collision_of_two_free_atoms": 5.0}, "Si": {"in_the_trajectory": 0.48, "from_a_head-on_collision_of_two_free_atoms": 4.62}, "F": {"in_the_trajectory": 1.6, "from_a_head-on_collision_of_two_free_atoms": 4.96}}, "where_the_energy_is_at_the_end_eV": {"the_motion_of_all_that_left": 0.0, "the_motion_of_all_that_stayed": 2.02, "potential_energy": 1.83, "taken_up_by_friction": 1.38, "lost_in_changes_of_electronic_state": 0.1, "lost_by_the_total's_error": -0.33}, "some_steps": {"columns": ["fs", "the projectile's depth, Å", "its kinetic energy, eV", "its nearest atom, Å", "the slab's kinetic energy, eV", "the potential energy, eV"], "rows": [[1.2, -1.4, 5.02, "F 2.85", 0.0, -0.03], [9.3, -0.78, 4.92, "F 2.23", 0.0, 0.05], [17.8, -0.15, 3.31, "F 1.67", 0.14, 1.52], [32.7, 0.53, 1.34, "F 1.54", 1.6, 1.88], [47.7, 1.14, 1.01, "Si 1.49", 1.61, 2.25], [64.0, 1.38, 1.54, "F 1.56", 0.99, 2.35], [72.8, 1.5, 0.21, "F 1.24", 1.12, 3.61], [88.6, 1.42, 0.62, "Si 1.76", 1.52, 2.81], [114.9, 1.22, 0.43, "F 1.56", 2.25, 2.2], [139.1, 1.05, 0.58, "Si 1.57", 1.61, 2.66], [220.1, 1.1, 0.22, "F 1.33", 2.03, 2.05], [261.8, 0.84, 0.22, "F 1.30", 1.82, 1.98]]}}, "the_hardest_collision": {"about": "The step with the greatest force on the projectile, before anything had left. Its potential energy counts from the slab at rest and the projectile far away, and is a single point in each method on r²SCAN's structures.", "fs": 72.8, "depth_Å": 1.5, "nearest_atom": "F", "distance_Å": 1.24, "r²SCAN_force_eV_per_Å": 13.0, "the_projectile's_kinetic_energy_eV": 0.21, "potential_energy_eV": {"r²SCAN": 3.63, "r²SCAN+rVV10": 3.51, "PBEsol": 2.58, "RPBE": 3.67}, "the_methods'_spread": "1.09 eV, which is 22% of the impact's energy"}, "afterwards": {"about": "The slab was relaxed in r²SCAN to forces of 0.07 eV/Å, which can leave a few tenths of an eV of strain. The lasting energy is that of this slab over the untouched slab's and the free projectile's. The other methods' are single points on r²SCAN's structures.", "lasting_energy_eV (negative is downhill)": {"r²SCAN": -0.23, "r²SCAN+rVV10": -0.29, "PBEsol": -0.96, "RPBE": -0.24}, "methods_on_its_sign": "they agree", "the_projectile's_place": "0.32 0.02 -0.86"}, "starting_structure": {"about": "36 atoms at and beneath the first contact, relaxed in r²SCAN. All places are in Cartesian Å, with x and y from the aim, and z from the host's top. The line of flight crosses x = y = 0 at z = 2.78.", "cell": [[11.864, 12.041, 0.0], [-12.232, 12.041, 0.0], [0.0, 0.0, 24.7]], "r²SCAN_gap_on_these_k-points_eV": 6.52, "atoms": ["F 4.53 1.48 0.84", "F 0.33 4.23 0.21", "O 2.47 2.71 0.00", "F -3.18 -2.47 0.00", "F 0.85 -3.90 -0.19", "Si 3.93 2.18 -0.43", "Si 1.18 3.33 -0.76", "O -1.56 -4.11 -1.17", "O 0.21 2.14 -1.27", "Si -2.95 -3.28 -1.33", "F 0.36 -0.43 -1.39", "Si 0.03 -4.22 -1.49", "O 3.81 1.10 -1.64", "O 1.75 4.20 -1.99", "Si 0.29 0.87 -2.26", "O -2.91 -2.21 -2.56", "O 0.44 -3.18 -2.65", "O -1.08 0.76 -3.13", "Si 3.25 0.81 -3.13", "O 1.63 0.96 -3.16", "O -3.22 2.38 -3.39", "O 3.68 -0.69 -3.55", "O 3.67 -3.30 -3.79", "O -2.25 -4.27 -3.90", "Si -2.48 -2.68 -4.05", "Si -1.85 1.82 -4.07", "O 3.90 1.86 -4.19", "Si 0.32 -2.80 -4.21", "O -0.73 2.95 -4.32", "O -1.07 -1.99 -4.44", "Si 3.19 -1.93 -4.48", "O 1.57 -1.85 -4.59", "Si -0.68 4.52 -4.67", "O 0.31 -4.16 -5.13", "O -2.38 1.22 -5.46", "O -0.77 0.17 -7.22"]}, "notes_on_the_results": {"doubts": ["The total energy rose by up to 0.34 eV (7% of the impact's energy)."]}, "run_times": ["r²SCAN relaxation in VASP, 2 runs (190 atoms): 3,731 to 4,796 s each on 32 vCPUs (AMD EPYC, Intel Xeon).", "single points of a free atom or molecule in VASP, in several spin states (r²SCAN) (1 atoms): 85 s on 16 vCPUs (AMD EPYC).", "a leg of a r²SCAN trajectory in VASP, 3 runs (191 atoms): 7,077 to 7,978 s each on 32 vCPUs (AMD EPYC, Intel Xeon).", "single points in VASP (r²SCAN, r²SCAN+rVV10, PBEsol, RPBE), 3 runs (190 to 191 atoms): 840 to 1,447 s each on 32 vCPUs (AMD EPYC, Intel Xeon).", "single points of a free atom or molecule in VASP, in several spin states (r²SCAN, r²SCAN+rVV10, PBEsol, RPBE) (1 atoms): 234 s on 16 vCPUs (AMD EPYC).", "r²SCAN relaxation in VASP, after an impact (191 atoms): 6,499 s on 32 vCPUs (AMD EPYC).", "r²SCAN single point in VASP, with Bader's charges by critic2 (190 atoms): 680 s on 32 vCPUs (AMD EPYC)."]}